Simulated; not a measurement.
{"material": "Pm-3m ScRh₃(110) on Pnma Sn₂S₃(101)", "family": "metals on semiconductors and insulators", "design": {"substrate": "Sn2S3", "film": "ScRh3", "fit": 1}, "method": "One abrupt interface between two stoichiometric slabs in vacuum, at 0 K, with the film strained to the substrate. Indices are on the axes of each space group's standard setting. Each crystal was relaxed beforehand in r²SCAN+rVV10 in VASP. The learned potential PET-MAD ranked its faces and endings, and with D3 chose the arrangement, and but for magnetic metals and some other magnets set the film's thinning and inner displacements and each slab's far face, which DFT holds as they are. r²SCAN+rVV10 in our DFT code (PAW, 480 eV, dipole correction) relaxed up to 6 Å on each side of the interface, and the same atoms of each slab alone, for up to three pairs of endings. The values are those of the pair with the highest work of separation less the cost of its two cuts, which is the potential's less what the bare slabs gain in DFT. Band edges are those of the unstrained bulk crystals in HSE06, plus any spin–orbit shift from r²SCAN in VASP, lined up by the atoms' potentials in each slab's middle, and followed to the interface along any field there.", "check_against_measurements": {"summary": "The barriers were compared with published measurements on 249 pairs, whatever face was measured and with a pair's two barriers related by its measured gap, and were 0.45 eV off for electrons and 0.53 for holes (root mean square), with the largest misses on wide gaps. Their differences between two substrates under one metal beat predicting none, though for electrons only narrowly without the gaps of over 5 eV, but those between two metals on one substrate didn't: they were 0.44 eV off against 0.38, though 70% of those measured at 0.2 eV or more had the right sign. The works were compared with those of 62 pairs, mostly from liquid drops on ceramics or glass and then raised by 28% (the median by which the solid metals' calculated surface energies exceed their liquids' measured surface tensions), and were 0.76 J/m² too high on average, most of all on nitrides, SiC and diamond, and their differences were worse than predicting none (1.04 against 0.54 J/m²). The dipole is unchecked. Where two metals' barriers were calculated to differ by 0.65 eV or more, the measured difference was typically a third of that, so a ranking of metals is the calculation's, and may not hold in real contacts. The 25 electron barriers that were calculated at 0.6 eV or less, with 1.5 eV or more for holes, were 0.5 eV too low on average. About a fifth of the library was added after this comparison: most of its magnets, ordered alloys and semimetals, every crystal of over 24 atoms, and those with Pr, Nd or a noble gas. Eleven electron barriers with those metals, seven of them Cr's, were then 0.77 eV off, or 0.43 without Cr on BN, which was 2.2 eV too low. Three more were stopped unfinished.", "properties": {"electron barrier": {"bar": "missed, with an error in a change of substrate of 0.63 eV, against a bar of 0.40 and 1.31 for predicting no change", "least_change_taken_as_resolved": "0.65 eV"}, "hole barrier": {"bar": "missed, with an error in a change of substrate of 0.80 eV, against a bar of 0.40 and 1.71 for predicting no change", "least_change_taken_as_resolved": "0.8 eV"}}, "failed": {"a barrier's change between two metals on one substrate": "an error of 0.44 eV, against a bar of 0.40 and 0.38 for predicting no change", "work of separation": "an error in a change of 1.04 J/m², against a bar of 0.45 and 0.54 for predicting no change"}}, "known_limit": "Against measurements of liquid metals on crystals with a gap, this method's works of separation did worse than predicting no change. They are those of ideal, clean faces, and can be many times the measured ones, above all on diamond, SiC and nitrides.", "warnings": ["Nothing tests how far the two crystals would react in time, or whether this interface could be grown. Other faces, endings or oxygen contents can give very different values."], "caution": "Some of these results are doubtful; see the notes after them.", "substrate": {"formula": "Sn2S3", "space_group": "Pnma", "lattice_lengths_A": [8.954, 3.755, 14.103], "face": "(101)", "cells_in_the_ending": 1, "outer_planes_before_relaxing": "Sn, S at 1.1 Å, SnS₂ at 2.4 Å", "on_the_relaxed_bare_face": "each element's outermost atom lies at a depth of 0.0 Å for Sn and 0.9 Å for S", "hse06_gap_eV": 1.22, "r2scan_rvv10_gap_without_spin_orbit_coupling_eV": 0.81, "spin_orbit_coupling_included": true, "bare_ionisation_energy_eV": 5.07, "bare_electron_affinity_eV": 3.85}, "film": {"formula": "ScRh3", "space_group": "Pm-3m", "lattice_lengths_A": [3.891, 3.891, 3.891], "face": "(110)", "cells_in_the_ending": 1, "outer_planes_before_relaxing": "Rh₂, ScRh at 1.4 Å, Rh₂ at 2.8 Å", "on_the_relaxed_bare_face": "each element's outermost atom lies at a depth of 0.0 Å for Rh and 1.3 Å for Sc", "note": "The lattice lengths are the unstrained crystal's, and the bare levels the strained film's.", "bare_work_function_eV": 4.41}, "fit": "3 cells of ScRh₃(110) on 1 of Sn₂S₃(101), with [001] along [010], in 62.7 Å² and 120 atoms; the film is strained by +1.2% and −3.5% in the plane and +1.6% along its normal", "values": {"electron_barrier_eV": 0.54, "hole_barrier_eV": 0.68, "work_of_separation_J_per_m2": 2.55, "shortest_distance_across_A": 2.22, "interface_dipole_eV": 0.03}, "standard_errors": {}, "definitions": {"electron_barrier_eV": "The substrate's conduction edge less the Fermi level.", "hole_barrier_eV": "The Fermi level less the substrate's valence edge.", "work_of_separation_J_per_m2": "The energy to part the interface into two relaxed slabs, with the film still strained.", "shortest_distance_across_A": "The shortest distance between an atom of the substrate and one of the film.", "interface_dipole_eV": "How far joining raises the film's levels against the substrate's, from where a common vacuum level puts them."}, "search": ["the learned potential PET-MAD, with D3's dispersion, relaxed 32 placings of 2 pairs of endings, and has a work of separation of 2.56 J/m² for this one", "Sn₂S₃ ends, before relaxing and in one cell of its face, in Sn, S at 1.1 Å, SnS₂ at 2.4 Å", "ScRh₃ ends, before relaxing and in one cell of its face, in Rh₂, ScRh at 1.4 Å, Rh₂ at 2.8 Å"], "other_endings": ["in the same DFT with ScRh₃ ending in ScRh, Rh₂ at 1.4 Å, ScRh at 2.8 Å, which ranks 0.39 J/m² behind: electron barrier 0.47 eV, hole barrier 0.76 eV, dipole −0.45 eV and work of separation 2.15 J/m², with a bare work function of 3.86 eV for ScRh₃ and Rh–S nearest across (its joined cell's furthest atom, of Sn, moved 4.81 Å; less sure, for a rearranged joined cell and the start of a reaction or of mixing)"], "bonding": "shortest distance across 2.22 Å (Rh–S, the film's atom first); contacts within 1.17 times their covalent radii and 0.7 Å of both atoms' shortest: Rh–S 12.8 per nm² at 2.22–2.53 Å, Sc–S 1.6 per nm² at 2.53 Å, Rh–Sn 14.3 per nm² at 2.63–2.88 Å, Sc–Sn 1.6 per nm² at 2.96 Å", "structure": {"cell_A": [[3.755, 0.0, 0.0], [0.0, 16.705, 0.0], [0.0, 0.0, 50.4]], "symbols": "Sn S S S Sn Sn S Sn S S S S Sn S Sn Sn S S Sn S S Sn S S Sn Sn S Sn S S S S Sn S Sn Sn S S Sn S S Sn S S Sn Sn S Sn S S S S Sn S Sn Sn S S S Sn Sc Rh Rh Rh Sc Rh Rh Rh Sc Rh Rh Rh Sc Rh Rh Rh Sc Rh Rh Rh Sc Rh Rh Rh Sc Rh Rh Rh Sc Rh Rh Rh Sc Rh Rh Rh Sc Rh Rh Rh Sc Rh Rh Rh Sc Rh Rh Rh Sc Rh Rh Rh Sc Rh Rh Rh Sc Rh Rh Rh", "substrate_atoms": 60, "positions_from_the_learned_potential_A": [[0.95, 12.47, 6.77], [2.82, 10.97, 7.72], [0.94, 5.2, 8.96], [0.94, 13.75, 9.02], [0.94, 7.85, 9.22], [2.82, 12.24, 9.97], [2.82, 2.43, 10.58], [2.82, 4.97, 10.69], [0.94, 10.69, 10.86], [2.82, 7.53, 10.98], [0.94, 16.43, 12.13], [2.82, 13.38, 12.23], [0.94, 2.23, 12.36], [0.94, 4.82, 12.49], [0.94, 11.83, 13.18], [2.82, 16.04, 13.91], [2.82, 10.33, 14.06], [2.82, 2.07, 14.12], [0.94, 7.5, 14.19], [0.94, 13.15, 15.31], [2.82, 6.05, 15.34], [2.82, 11.69, 16.45], [0.94, 0.42, 16.52], [0.94, 8.87, 16.58], [0.94, 3.16, 16.74], [2.82, 7.37, 17.47], [2.82, 14.38, 18.15], [2.82, 0.25, 18.26], [0.94, 5.84, 18.45], [2.82, 2.74, 18.54], [0.94, 11.65, 19.66], [2.82, 8.56, 19.76], [0.94, 14.15, 19.94], [0.94, 0.02, 20.06], [0.94, 7.03, 20.73], [2.82, 11.24, 21.46], [2.82, 5.53, 21.62], [2.82, 13.98, 21.68], [0.94, 2.71, 21.75], [0.94, 8.35, 22.86], [2.82, 1.25, 22.9], [2.82, 6.89, 24.01], [0.94, 12.33, 24.08], [0.94, 4.07, 24.14], [0.94, 15.07, 24.3], [2.82, 2.58, 24.99], [2.82, 9.6, 25.81], [2.82, 12.2, 25.83], [0.94, 0.95, 25.87], [2.82, 14.68, 26.12], [0.92, 6.85, 27.37], [2.82, 3.7, 27.26], [0.94, 9.31, 27.57], [0.94, 11.99, 27.67], [0.95, 2.12, 28.07], [0.94, 6.53, 29.78], [2.82, 0.79, 29.33], [2.82, 9.44, 29.48], [0.93, 3.59, 30.25], [0.93, 14.05, 29.58], [0.94, 3.64, 43.63], [0.94, 0.86, 43.62], [2.82, 2.24, 42.34], [2.82, 5.04, 42.34], [0.94, 6.43, 40.9], [0.94, 3.64, 40.97], [2.81, 5.03, 39.54], [2.81, 2.26, 39.54], [0.94, 3.64, 38.15], [0.94, 6.43, 38.15], [2.81, 2.25, 36.76], [2.81, 5.03, 36.76], [0.94, 6.45, 35.36], [0.94, 3.64, 35.41], [2.82, 5.07, 34.0], [2.82, 2.23, 33.98], [0.94, 3.65, 32.76], [0.94, 6.42, 32.57], [2.82, 2.21, 31.19], [2.81, 5.03, 31.07], [0.94, 14.78, 43.63], [0.94, 11.99, 43.62], [2.82, 13.37, 42.34], [2.82, 16.18, 42.34], [0.94, 0.86, 40.9], [0.94, 14.78, 40.97], [2.81, 16.16, 39.54], [2.81, 13.39, 39.54], [0.94, 14.78, 38.15], [0.94, 0.86, 38.15], [2.81, 13.39, 36.76], [2.81, 16.17, 36.76], [0.94, 0.85, 35.35], [0.94, 14.78, 35.38], [2.81, 16.17, 33.96], [2.81, 13.39, 33.99], [0.94, 14.8, 32.63], [0.94, 0.86, 32.53], [2.81, 13.39, 31.25], [2.82, 16.18, 31.16], [0.94, 9.21, 43.63], [0.94, 6.42, 43.62], [2.82, 7.81, 42.34], [2.82, 10.61, 42.34], [0.94, 12.0, 40.9], [0.94, 9.21, 40.97], [2.81, 10.59, 39.54], [2.81, 7.82, 39.54], [0.94, 9.21, 38.15], [0.94, 12.0, 38.15], [2.81, 7.82, 36.76], [2.81, 10.6, 36.76], [0.94, 12.0, 35.37], [0.94, 9.22, 35.35], [2.81, 10.59, 33.98], [2.81, 7.82, 33.94], [0.94, 9.22, 32.56], [0.93, 12.0, 32.58], [2.82, 7.84, 31.1], [2.81, 10.75, 31.27]], "relaxed_positions_A": [[0.95, 12.47, 6.77], [2.82, 10.97, 7.72], [0.94, 5.2, 8.96], [0.94, 13.75, 9.02], [0.94, 7.85, 9.22], [2.82, 12.24, 9.97], [2.82, 2.43, 10.58], [2.82, 4.97, 10.69], [0.94, 10.69, 10.86], [2.82, 7.53, 10.98], [0.94, 16.43, 12.13], [2.82, 13.38, 12.23], [0.94, 2.23, 12.36], [0.94, 4.82, 12.49], [0.94, 11.83, 13.18], [2.82, 16.04, 13.91], [2.82, 10.33, 14.06], [2.82, 2.07, 14.12], [0.94, 7.5, 14.19], [0.94, 13.15, 15.31], [2.82, 6.05, 15.34], [2.82, 11.69, 16.45], [0.94, 0.42, 16.52], [0.94, 8.87, 16.58], [0.94, 3.16, 16.74], [2.82, 7.37, 17.47], [2.82, 14.38, 18.15], [2.82, 0.25, 18.26], [0.94, 5.84, 18.45], [2.82, 2.74, 18.54], [0.94, 11.65, 19.66], [2.82, 8.56, 19.76], [0.94, 14.15, 19.94], [0.94, 0.02, 20.06], [0.94, 7.03, 20.73], [2.82, 11.24, 21.46], [2.82, 5.53, 21.62], [2.82, 13.98, 21.68], [0.94, 2.71, 21.75], [0.94, 8.35, 22.86], [2.82, 1.25, 22.9], [2.82, 6.89, 24.01], [0.94, 12.33, 24.08], [0.94, 4.07, 24.14], [0.94, 15.07, 24.3], [2.82, 2.57, 24.99], [2.82, 9.58, 25.79], [2.82, 12.18, 25.86], [0.94, 0.97, 25.9], [2.82, 14.69, 26.11], [0.94, 6.86, 27.39], [2.82, 3.77, 27.22], [0.94, 9.34, 27.56], [0.94, 11.99, 27.66], [0.94, 2.22, 28.08], [0.94, 6.51, 29.8], [2.82, 0.88, 29.3], [2.82, 9.45, 29.47], [0.94, 3.6, 30.26], [0.94, 14.47, 29.73], [0.94, 3.63, 43.65], [0.94, 0.84, 43.64], [2.82, 2.22, 42.36], [2.82, 5.03, 42.36], [0.94, 6.42, 40.92], [0.94, 3.63, 40.99], [2.81, 5.01, 39.56], [2.81, 2.24, 39.56], [0.94, 3.63, 38.17], [0.94, 6.41, 38.17], [2.81, 2.24, 36.78], [2.81, 5.02, 36.78], [0.94, 6.43, 35.35], [0.94, 3.62, 35.44], [2.81, 5.05, 34.01], [2.81, 2.23, 34.01], [0.94, 3.63, 32.79], [0.94, 6.39, 32.56], [2.82, 2.21, 31.23], [2.81, 4.98, 31.04], [0.94, 14.77, 43.65], [0.94, 11.98, 43.64], [2.82, 13.36, 42.36], [2.82, 16.17, 42.36], [0.94, 0.85, 40.92], [0.94, 14.77, 40.99], [2.81, 16.15, 39.56], [2.81, 13.38, 39.56], [0.94, 14.77, 38.17], [0.94, 0.85, 38.17], [2.81, 13.38, 36.78], [2.81, 16.16, 36.78], [0.94, 0.83, 35.33], [0.94, 14.76, 35.41], [2.81, 16.14, 33.97], [2.81, 13.38, 34.01], [0.94, 14.8, 32.67], [0.94, 0.86, 32.54], [2.81, 13.34, 31.24], [2.81, 16.17, 31.09], [0.94, 9.2, 43.65], [0.94, 6.41, 43.64], [2.82, 7.79, 42.36], [2.82, 10.6, 42.36], [0.94, 11.98, 40.92], [0.94, 9.2, 40.99], [2.81, 10.58, 39.56], [2.81, 7.81, 39.56], [0.94, 9.2, 38.17], [0.94, 11.98, 38.17], [2.81, 7.81, 36.78], [2.81, 10.59, 36.78], [0.94, 11.99, 35.36], [0.94, 9.2, 35.38], [2.81, 10.57, 34.01], [2.81, 7.8, 33.96], [0.94, 9.19, 32.59], [0.94, 11.98, 32.58], [2.81, 7.83, 31.09], [2.81, 10.71, 31.3]], "largest_force_eV_per_A": 0.041}, "notes_on_the_results": {"warnings": ["The joined cell has rearranged, moving an atom of Sn in Sn₂S₃ by 5.1 Å, and another search could end elsewhere.", "The crystals have begun to react or mix, and the values include that. These atoms have lost at least half of their shortest bonds to their own crystal, and are bonded to the other: 1 Sn of Sn₂S₃ (from S to Rh)."]}, "run_times": ["structure search with the learned potential PET-MAD and D3 (120 atoms): 414 s on 16 vCPUs (AMD EPYC).", "r²SCAN+rVV10 potentials and edges of a bulk crystal in our DFT code (20 atoms): 20 s on 16 vCPUs (AMD EPYC).", "HSE06 band edges of a bulk crystal in our DFT code (20 atoms): 7 s on 60 vCPUs (AMD EPYC).", "r²SCAN+rVV10 relaxation of a slab in our DFT code, 5 runs (60 to 120 atoms): 81 to 1,222 s each on 16 vCPUs (Intel Xeon).", "r²SCAN+rVV10 single point of a slab in our DFT code, 2 runs (120 atoms): 186 to 247 s each on 60 vCPUs (AMD EPYC).", "r²SCAN+rVV10 single point of a slab in our DFT code, 3 runs (60 atoms): 46 to 115 s each on 16 vCPUs (Intel Xeon)."]}